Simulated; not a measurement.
{"property": "how strain changes a point defect's energies", "host": "α-Al2O3", "formula": "Al2O3", "defect": "La on a site of Al paired with an interstitial H", "symbol": "La_Al–H_i", "method": "Plane-wave PAW DFT, in a supercell of 190 sites with one k-point away from Γ, Gaussian smearing of 0.01 eV and no symmetry, at 0 K and without vibrations, dispersion or spin–orbit coupling. Each charge starts from its own lowest site, structure and spin, which a search of many sites, rebonded shapes and random moves had found in r²SCAN and HSE06, without strain and with an older build. HSE06 relaxed the atoms to 0.005 eV/Å without strain, and to 0.01 at each strain of the series. DD-r²SCAN and r²SCAN each moved the atoms again, without strain. Each method has its own lattice and elastic constants, and its cutoff's middle is 510 eV in HSE06, 570 eV in DD-r²SCAN and 570 eV in r²SCAN. DD-r²SCAN is a dielectric-dependent global hybrid on r²SCAN, whose 32.2% of exact exchange is the inverse of r²SCAN's optical permittivity. G₀W₀ gives only the slope of the host's gap, on r²SCAN's orbitals and lattice and among 4×4×4 k-points. Each relaxed cell was searched for lower electronic states. A strained one starts from the unstrained structure and magnetic order, so another form may come lower under strain. Dipoles come from the stress less the perfect supercell's, averaged over the defect's own symmetry. Charged formation energies have Kumagai and Oba's correction, with r²SCAN's static permittivity and its slope in the strain. Their dipoles take the band edge's own slope, in place of the program's estimated offset.", "known_error": "Against measurements, and as a share of their mean size, HSE06 missed the volumes of 12 dopants in Si, Ge, GaAs and diamond by 20% on average, the pressure shifts of 16 levels in Si, Ge, GaAs and InP by 19%, and the traceless dipoles of 6 defects in Si and diamond by 26%, with every clear sign right. Most of those levels' shifts are largely the band's own. No other host was checked, and so no oxide or nitride.", "definitions": "Strain and stress are positive in tension. The conventional cell's a lies along x and its b in the plane of x and y, and tensors are listed as xx, yy, zz, yz, xz and xy. The elastic dipole is minus the formation energy's slope in the strain, with the atoms' chemical potentials fixed. The relaxation volume is that energy's slope in the pressure, where 1 Å³ is 6.24 meV/GPa. It's the crystal's change of volume at a fixed number of sites. An atom's listed neighbours are only its nearest, and may leave out bonds that are over about a tenth longer. A charged defect's values depend on where its electrons go, and have the Fermi level tied to the valence band's top unless they name the conduction band. Where a strain splits either edge, dipoles and slopes take its mean, while the series takes the highest valence state and the lowest conduction one. Under biaxial strain the crystal is a film on the named plane with a free face, and under uniaxial stress a bar along the named direction with free sides, both by linear elasticity. Slopes are for the printed orientation under each equivalent plane or direction. The series takes at each sign the one that lowers the energy most, as if the defect could turn. Each charge is oriented and turned by itself, so the difference of two charges' printed slopes needn't be a level's. The values hold only for the printed form and its copies under the host's symmetry. Any form on an unlike site or along an unlike bond wasn't strained, though it can lie close in energy and have slopes of the other sign.", "notes": ["By the search it can also take the charge +2 and +3, at which it wasn't strained."], "host_crystal": {"space_group": "R-3c", "a_b_c_Å": {"HSE06": [4.753, 4.753, 12.98], "DD-r²SCAN": [4.719, 4.719, 12.89], "r²SCAN": [4.759, 4.759, 12.996]}, "volume_per_atom_Å3": {"HSE06": 8.46, "DD-r²SCAN": 8.29, "r²SCAN": 8.5}, "bulk_modulus_GPa": {"HSE06": 258, "DD-r²SCAN": 277, "r²SCAN": 255}, "elastic_constants_in_HSE06_GPa": {"C11": 500, "C12": 166, "C13": 121, "C14": 21, "C24": -21, "C33": 503, "C44": 150, "C56": 21, "C66": 167}, "band_gap_eV": {"HSE06": 8.17, "DD-r²SCAN": 10.51, "r²SCAN": 7.15}, "gap_under_pressure_meV_per_GPa": {"HSE06": 51.3, "DD-r²SCAN": 50.2, "r²SCAN": 49.6, "G₀W₀": 56.8}, "dipole_to_add_per_unit_charge_for_the_conduction_band_in_HSE06_eV": [17.6, 17.6, 5.3, 0.0, 0.0, 0.0]}, "states": [{"charge": 1, "net_spin_μB": 0, "structure_in_HSE06": {"point_group_within_0.1_Å": "1", "in_words": "One La has 3 O at 2.12 to 2.14 Å, 3 O at 2.46 to 2.59 Å, 3 O at 2.82 to 2.86 Å and 2 Al at 3.01 to 3.04 Å, and lies 0.55 Å from a site of Al, which in the perfect crystal has 6 neighbours at a mean 1.91 Å. One H lies between the sites, with 1 O at 0.98 Å. The host's other largest moves are O by 0.48 Å, O by 0.46 Å and O by 0.45 Å.", "nearest_atoms_Å": ["H 0.90 -0.35 -1.38", "La -0.90 0.35 1.38", "O 0.75 0.24 -0.61", "O -3.00 0.27 1.69", "O 0.28 -1.41 1.72", "O 0.09 2.22 1.67", "O -1.69 -0.91 -0.58", "O -1.60 1.71 -0.58", "O -1.61 -1.07 3.72", "O -1.77 1.71 3.71", "O 0.72 0.46 3.73", "Al -3.35 -1.02 0.30", "Al -0.87 3.19 0.30"]}, "Bader_charges_and_volumes_in_HSE06": "La +2.11 e and 14.8 Å³; H +0.62 e and 1.2 Å³; the perfect host's Al +2.59 e and 3.1 Å³; the perfect host's O -1.72 e and 12.0 Å³", "elastic_dipole_eV": {"HSE06": [36.4, 34.8, 30.1, -2.3, 1.4, -1.3], "DD-r²SCAN": [38.9, 37.5, 31.9, -2.4, 1.5, -1.3], "r²SCAN": [36.7, 35.2, 30.6, -2.3, 1.4, -1.3]}, "relaxation_volume_Å3": {"HSE06": 20.9, "DD-r²SCAN": 20.8, "r²SCAN": 21.4}, "relaxation_volume_with_the_Fermi_level_at_the_conduction_band_Å3": {"HSE06": 29.1, "DD-r²SCAN": 28.9, "r²SCAN": 29.3}, "slopes_of_the_formation_energy": {"meV_per_%_of_biaxial_strain": {"(0 0 1)": {"HSE06": -567, "DD-r²SCAN": -610, "r²SCAN": -575}}, "meV_per_%_of_strain_under_uniaxial_stress": {"[1 0 0]": {"HSE06": -214, "DD-r²SCAN": -228, "r²SCAN": -217}, "[0 1 0]": {"HSE06": -209, "DD-r²SCAN": -225, "r²SCAN": -213}, "[1 1 0]": {"HSE06": -174, "DD-r²SCAN": -192, "r²SCAN": -179}}}}, {"charge": -1, "net_spin_μB": 0, "structure_in_HSE06": {"point_group_within_0.1_Å": "1", "in_words": "One H lies between the sites, with 2 Al at 1.70 to 1.74 Å and 1 O at 2.00 Å. One La has 3 O at 2.15 to 2.17 Å, 3 O at 2.41 to 2.48 Å, 1 H at 2.47 Å, 2 O at 2.85 to 2.99 Å and 5 Al at 2.94 to 3.07 Å, and lies 0.46 Å from a site of Al, which in the perfect crystal has 6 neighbours at a mean 1.91 Å. The host's other largest moves are O by 0.53 Å, O by 0.48 Å, O by 0.39 Å and O by 0.37 Å.", "nearest_atoms_Å": ["H 1.02 0.61 -0.33", "La -1.02 -0.61 0.33", "Al 1.22 0.68 -2.02", "Al 1.36 0.78 1.37", "O 1.02 -0.97 0.90", "O -0.60 0.78 -1.65", "O -2.07 1.23 0.75", "O -2.20 -2.39 0.75", "O -0.25 -1.97 -1.50", "O -2.65 -0.74 -1.54", "Al -1.17 2.22 -0.65", "Al 1.40 -2.12 -0.57", "O -0.21 0.66 2.74", "O -2.71 -0.56 2.80", "Al -3.51 -2.09 -0.64", "Al -1.13 -0.65 -2.74"]}, "Bader_charges_and_volumes_in_HSE06": "H -0.75 e and 5.3 Å³; La +2.09 e and 14.7 Å³", "elastic_dipole_eV": {"HSE06": [49.6, 52.3, 14.4, -3.3, 2.5, -6.5], "DD-r²SCAN": [53.1, 55.9, 15.3, -3.5, 2.6, -6.8], "r²SCAN": [49.9, 52.7, 14.2, -3.3, 2.5, -6.5]}, "relaxation_volume_Å3": {"HSE06": 23.6, "DD-r²SCAN": 23.5, "r²SCAN": 23.9}, "relaxation_volume_with_the_Fermi_level_at_the_conduction_band_Å3": {"HSE06": 15.3, "DD-r²SCAN": 15.4, "r²SCAN": 16.0}, "slopes_of_the_formation_energy": {"meV_per_%_of_biaxial_strain": {"(0 0 1)": {"HSE06": -949, "DD-r²SCAN": -1016, "r²SCAN": -958}}, "meV_per_%_of_strain_under_uniaxial_stress": {"[1 0 0]": {"HSE06": -321, "DD-r²SCAN": -346, "r²SCAN": -326}, "[0 1 0]": {"HSE06": -416, "DD-r²SCAN": -445, "r²SCAN": -421}, "[1 1 0]": {"HSE06": -261, "DD-r²SCAN": -285, "r²SCAN": -267}}}}], "levels": [{"transition": "(+1/-1)", "above_the_valence_band_eV": {"HSE06": 5.65, "DD-r²SCAN": 6.81, "r²SCAN": 4.78}, "growth_of_its_distance_from_the_valence_band_meV_per_GPa": {"HSE06": 8, "DD-r²SCAN": 8, "r²SCAN": 8}, "growth_of_its_distance_from_the_conduction_band_meV_per_GPa": {"HSE06": 43, "DD-r²SCAN": 42, "r²SCAN": 42}}], "agreement_of_the_methods": "Each of the defect's volumes and slopes has 3 methods. Of the 14 that aren't close to zero, they agree on every sign, and their range is a median 6% of the largest size. They agree on the order of the charges' volumes.", "series_in_HSE06": {"hydrostatic_pressure": {"volume_change_%": [-1.5, 0.0, 1.5], "pressure_GPa": [3.99, 0.0, -3.74], "band_gap_eV": [8.369, 8.17, 7.973], "charge_+1": {"change_in_formation_energy_meV": [509, 0, -498], "the_same_at_the_conduction_band_meV": [708, 0, -695], "mean_distance_from_La_to_its_3_nearest_O_Å": [2.125, 2.134, 2.143], "mean_distance_from_H_to_its_1_nearest_O_Å": [0.981, 0.98, 0.98]}, "charge_-1": {"change_in_formation_energy_meV": [575, 0, -564], "mean_distance_from_H_to_its_2_nearest_Al_Å": [1.712, 1.717, 1.722], "mean_distance_from_La_to_its_4_nearest_O_Å": [2.212, 2.221, 2.23]}, "(+1/-1)_above_the_valence_band_eV": [5.686, 5.653, 5.62]}, "biaxial_strain_on_(0 0 1)": {"strain_%": [-2.0, -1.0, 0.0, 1.0, 2.0], "stress_GPa": [-13.01, -6.29, 0.0, 5.88, 11.37], "volume_change_per_unit_strain": 1.52, "band_gap_eV": [8.594, 8.408, 8.17, 7.843, 7.519], "rise_of_the_valence_top_beyond_its_mean_slope_meV": [222, 88, 0, -2, -6], "charge_+1": {"change_in_formation_energy_meV": [1394, 664, 0, -560, -1105], "the_same_at_the_conduction_band_meV": [1818, 902, 0, -887, -1756], "mean_distance_from_La_to_its_3_nearest_O_Å": [2.108, 2.121, 2.134, 2.147, 2.161], "mean_distance_from_H_to_its_1_nearest_O_Å": [0.979, 0.98, 0.98, 0.981, 0.982]}, "charge_-1": {"change_in_formation_energy_meV": [1697, 868, 0, -938, -1853], "mean_distance_from_H_to_its_2_nearest_Al_Å": [1.822, 1.745, 1.717, 1.697, 1.68], "mean_distance_from_La_to_its_4_nearest_O_Å": [2.2, 2.21, 2.221, 2.233, 2.245]}, "(+1/-1)_above_the_valence_band_eV": [5.804, 5.755, 5.653, 5.464, 5.279]}, "uniaxial_stress_along_[1 0 0]_unless_another_is_named": {"strain_%": [-1.0, 0.0, 1.0], "stress_GPa": [-4.3, 0.0, 4.23], "volume_change_per_unit_strain": 0.53, "band_gap_eV": [8.242, 8.17, 8.053], "rise_of_the_valence_top_beyond_its_mean_slope_meV": [40, 0, 0], "charge_+1": {"direction": ["[1 1 0]", null, "[1 0 0]"], "change_in_formation_energy_meV": [216, 0, -216], "the_same_at_the_conduction_band_meV": [288, 0, -333], "mean_distance_from_La_to_its_3_nearest_O_Å": [2.13, 2.134, 2.139], "mean_distance_from_H_to_its_1_nearest_O_Å": [0.982, 0.98, 0.982]}, "charge_-1": {"direction": ["[1 1 0]", null, "[0 1 0]"], "change_in_formation_energy_meV": [217, 0, -416], "mean_distance_from_H_to_its_2_nearest_Al_Å": [1.732, 1.717, 1.717], "mean_distance_from_La_to_its_4_nearest_O_Å": [2.218, 2.221, 2.228]}, "(+1/-1)_above_the_valence_band_eV": [5.654, 5.653, 5.553]}}, "run_times": ["HSE06 relaxation and search for lower states of the perfect supercell, in the DFT code (190 atoms): 35 s on one H200.", "HSE06 relaxation and search for lower states, in the DFT code, 2 runs (191 atoms): 27 to 28 s each on one H100.", "HSE06 relaxations and searches for lower states under strain of the perfect supercell, in the DFT code (190 atoms): 43 s on one H100.", "HSE06 relaxations and searches for lower states under strain of the perfect supercell, in the DFT code, 4 runs (190 atoms): 38 to 74 s each on one H200.", "HSE06 relaxations and searches for lower states under strain, in the DFT code, 2 runs (191 atoms): 154 to 160 s each on one H100.", "DD-r²SCAN relaxation and search for lower states of the perfect supercell, in the DFT code (190 atoms): 36 s on one H200.", "DD-r²SCAN relaxation and search for lower states, in the DFT code, 2 runs (191 atoms): 36 to 37 s each on one H100.", "r²SCAN relaxation and search for lower states of the perfect supercell, in the DFT code (190 atoms): 118 s on 8 vCPUs (AMD EPYC).", "r²SCAN relaxation and search for lower states, in the DFT code, 2 runs (191 atoms): 130 to 154 s each on 8 vCPUs (AMD EPYC 9755)."]}